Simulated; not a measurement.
{"material": "Immm Li₂PdO₂(001) on Fm-3m LaN(100)", "family": "junctions of semiconductors and insulators", "design": {"substrate": "LaN", "film": "Li2PdO2", "fit": 1}, "method": "One abrupt interface between two stoichiometric slabs in vacuum, at 0 K, with the film strained to the substrate. Each crystal was relaxed beforehand in r²SCAN+rVV10 in VASP. The learned potential PET-MAD ranked its faces and endings, and with D3 chose the arrangement, and but for a ferromagnet set the film's thinning and inner displacements and each slab's far face, which DFT holds as they are. r²SCAN+rVV10 in our DFT code (PAW, 480 eV, dipole correction) relaxed up to 6 Å on each side of the interface, and the same atoms of each slab alone, for up to three pairs of endings. The values are those of the pair with the highest work of separation less what its two cuts cost in the potential. Band edges are those of the unstrained bulk crystals in HSE06, plus any spin–orbit shift from r²SCAN in VASP, lined up by the atoms' potentials in each slab's middle, and followed to the interface along any field there.", "check_against_measurements": {"summary": "The valence offsets were compared with published measurements on 103 pairs, whatever face was measured, and the conduction offsets on 40, many of them derived from measured gaps. They were 0.91 and 0.93 eV off (root mean square). Half of the valence offsets were within 0.38 eV, but 19 missed by over 1 eV, and the worst by 3.9 eV. Sorted afterwards, those with a face that is said to be made neutral by a partly filled plane, or with a warning of a field, did no better than predicting no change, and those with a gap of over 6 eV were about 1.2 eV off. The work and the dipole are unchecked. About a fifth of the library was added after this comparison: most of its magnets, ordered alloys and semimetals, every crystal of over 24 atoms, and those with Pr, Nd or a noble gas.", "properties": {"valence offset": {"bar": "missed, with a mean error in a change of 0.92 eV, against a bar of 0.35 and 1.76 for predicting no change", "least_change_taken_as_resolved": "0.95 eV"}, "conduction offset": {"bar": "missed, with a mean error in a change of 0.70 eV, against a bar of 0.35 and 1.42 for predicting no change", "least_change_taken_as_resolved": "0.95 eV"}}}, "known_limit": "Our DFT code often warns that a k-mesh, which is shifted off Γ, lacks the crystal's symmetry. For 107 bulk crystals with that warning, the HSE06 gaps were within 0.1 eV of VASP's. Its effect on the slabs is untested.", "warnings": ["Nothing tests whether the two crystals would react, or whether this interface could be grown. Other faces, endings or oxygen contents can give very different values."], "substrate": {"formula": "LaN", "space_group": "Fm-3m", "lattice_lengths_A": [5.29, 5.29, 5.29], "face": "(100)", "cells_in_the_ending": 1, "outer_planes_before_relaxing": "LaN, LaN at 2.6 Å", "hse06_gap_eV": 0.64, "spin_orbit_coupling_included": true, "bare_ionisation_energy_eV": 3.43, "bare_electron_affinity_eV": 2.78}, "film": {"formula": "Li2PdO2", "space_group": "Immm", "lattice_lengths_A": [2.988, 3.732, 9.159], "face": "(001)", "cells_in_the_ending": 1, "outer_planes_before_relaxing": "Li, O at 0.4 Å, Pd at 1.8 Å", "hse06_gap_eV": 3.25, "spin_orbit_coupling_included": true, "bare_ionisation_energy_eV": 5.15, "bare_electron_affinity_eV": 1.9}, "fit": "5 cells of Li₂PdO₂(001) on 4 of LaN(100), with [010] along [011], in 56.0 Å² and 197 atoms; the film is strained by +0.2% and +0.1% in the plane and +0.0% along its normal", "values": {"valence_offset_eV": -1.88, "conduction_offset_eV": 0.73, "work_of_separation_J_per_m2": 1.43, "shortest_distance_across_A": 2.08, "interface_dipole_eV": -0.15, "alignment": "straddling (type I), with the lower conduction edge in LaN and the higher valence edge in LaN"}, "standard_errors": {}, "definitions": {"valence_offset_eV": "The film's valence edge less the substrate's.", "conduction_offset_eV": "The film's conduction edge less the substrate's.", "work_of_separation_J_per_m2": "The energy to part the interface into two relaxed slabs, with the film still strained.", "shortest_distance_across_A": "The shortest distance between an atom of the substrate and one of the film.", "interface_dipole_eV": "How far joining raises the film's levels against the substrate's, from where a common vacuum level puts them."}, "search": ["the learned potential PET-MAD, with D3's dispersion, relaxed 32 placings, and has a work of separation of 1.83 J/m² for this one", "LaN ends, before relaxing and in one cell of its face, in LaN, LaN at 2.6 Å", "Li₂PdO₂ ends, before relaxing and in one cell of its face, in Li, O at 0.4 Å, Pd at 1.8 Å"], "other_endings": [], "bonding": "shortest distance across 2.08 Å (Li–N, the film's atom first); contacts within 1.17 times their covalent radii and 0.7 Å of both atoms' shortest: Li–N 7.1 per nm² at 2.08 Å, O–La 10.7 per nm² at 2.50–3.19 Å, Li–La 3.6 per nm² at 3.17–3.18 Å", "structure": {"cell_A": [[3.741, 0.0, 0.0], [0.0, 14.962, 0.0], [0.0, 0.0, 57.6]], "symbols": "La N La N La N La N La N La N La N La N La N La N La N La N La N La N La N La N La N La N La N La N La N La N La N La N La N La N La N La N La N La N La N La N La N La N La N La N Li O Pd O Li Li O Pd O Li Li O Pd O Li Li O Pd O Li Li O Pd O Li Li O Pd O Li Li O Pd O Li Li O Pd O Li Li O Pd O Li Li O Pd O Li Li O Pd O Li Li O Pd O Li Li O Pd O Li Li O Pd O Li Li O Pd O Li Li O Pd O Li Li O Pd O Li Li O Pd O Li Li O Pd O Li Li O Pd O Li Li O Pd O Li Li O Pd O Li Li O Pd O Li Li O Pd O Li Li O Pd O Li", "substrate_atoms": 72, "positions_from_the_learned_potential_A": [[0.0, 0.0, 6.64], [1.86, 1.86, 6.73], [1.87, 1.87, 9.16], [3.74, 0.0, 9.08], [0.0, 0.0, 11.76], [1.87, 1.87, 11.76], [1.87, 1.87, 14.4], [0.0, 0.0, 14.4], [0.0, 0.0, 17.05], [1.87, 1.87, 17.05], [1.87, 1.87, 19.69], [0.0, -0.0, 19.69], [0.0, 0.0, 22.34], [1.87, 1.87, 22.34], [1.87, 1.9, 24.92], [0.0, 0.01, 24.91], [0.0, 0.07, 27.47], [1.87, 1.89, 27.36], [0.0, 3.74, 6.64], [1.86, 5.6, 6.73], [1.87, 5.61, 9.16], [3.74, 3.74, 9.08], [0.0, 3.74, 11.76], [1.87, 5.61, 11.76], [1.87, 5.61, 14.4], [-0.0, 3.74, 14.4], [-0.0, 3.74, 17.05], [1.87, 5.61, 17.05], [1.87, 5.61, 19.69], [0.0, 3.74, 19.69], [-0.0, 3.74, 22.34], [1.87, 5.61, 22.34], [1.87, 5.58, 24.92], [0.0, 3.75, 24.93], [0.01, 3.73, 27.6], [1.87, 5.62, 27.36], [0.0, 7.48, 6.64], [1.86, 9.34, 6.73], [1.87, 9.35, 9.16], [3.74, 7.48, 9.08], [0.0, 7.48, 11.76], [1.87, 9.35, 11.76], [1.87, 9.35, 14.4], [-0.0, 7.48, 14.4], [-0.0, 7.48, 17.05], [1.87, 9.35, 17.05], [1.87, 9.35, 19.69], [0.0, 7.48, 19.69], [-0.0, 7.48, 22.34], [1.87, 9.35, 22.34], [1.87, 9.33, 24.94], [0.0, 7.48, 24.92], [0.0, 7.4, 27.48], [1.87, 9.36, 27.39], [0.0, 11.22, 6.64], [1.86, 13.08, 6.73], [1.87, 13.09, 9.16], [3.74, 11.22, 9.08], [0.0, 11.22, 11.76], [1.87, 13.09, 11.76], [1.87, 13.09, 14.4], [-0.0, 11.22, 14.4], [-0.0, 11.22, 17.05], [1.87, 13.09, 17.05], [1.87, 13.09, 19.69], [0.0, 11.22, 19.69], [-0.0, 11.22, 22.34], [1.87, 13.09, 22.34], [1.87, 13.1, 24.94], [0.0, 11.23, 24.9], [0.0, 11.22, 27.47], [1.87, 13.13, 27.39], [1.98, 2.25, 50.96], [0.11, 2.26, 50.84], [0.1, 0.77, 49.48], [0.1, 2.26, 48.08], [1.97, 2.26, 47.62], [0.1, 0.77, 46.73], [1.97, 0.77, 46.28], [1.97, 2.26, 44.9], [1.97, 0.76, 43.52], [0.1, 0.77, 43.07], [1.97, 2.26, 42.15], [0.1, 2.26, 41.71], [0.1, 0.77, 40.32], [0.1, 2.26, 38.94], [1.97, 2.26, 38.49], [0.1, 3.76, 37.58], [1.97, 3.76, 37.13], [1.97, 2.26, 35.74], [1.97, 0.77, 34.35], [0.1, 0.81, 33.93], [1.97, 2.28, 33.0], [0.1, 2.26, 32.53], [0.04, 0.78, 31.15], [3.74, 2.28, 29.76], [1.87, 1.99, 29.46], [1.98, 5.25, 50.96], [0.11, 5.26, 50.84], [0.1, 3.76, 49.48], [0.1, 5.25, 48.08], [1.97, 5.25, 47.62], [0.1, 3.76, 46.73], [1.97, 3.76, 46.28], [1.97, 5.25, 44.9], [1.97, 3.76, 43.52], [0.1, 3.76, 43.07], [1.97, 5.25, 42.15], [0.1, 5.26, 41.71], [0.1, 3.76, 40.32], [0.1, 5.25, 38.94], [1.97, 5.25, 38.49], [0.1, 6.75, 37.58], [1.97, 6.75, 37.13], [1.97, 5.25, 35.74], [1.97, 3.76, 34.35], [0.1, 3.76, 33.91], [1.97, 5.24, 33.0], [0.1, 5.25, 32.53], [0.05, 3.76, 31.14], [0.0, 5.24, 29.75], [1.87, 5.5, 29.46], [1.98, 8.24, 50.96], [0.11, 8.25, 50.84], [0.1, 6.75, 49.48], [0.1, 8.25, 48.08], [1.97, 8.25, 47.62], [0.1, 6.75, 46.73], [1.97, 6.75, 46.28], [1.97, 8.25, 44.9], [1.97, 6.75, 43.52], [0.1, 6.75, 43.07], [1.97, 8.25, 42.15], [0.1, 8.25, 41.71], [0.1, 6.75, 40.32], [0.1, 8.25, 38.94], [1.97, 8.25, 38.49], [0.1, 9.74, 37.58], [1.97, 9.74, 37.13], [1.97, 8.25, 35.74], [1.97, 6.75, 34.35], [0.1, 6.71, 33.93], [1.97, 8.2, 33.05], [0.1, 8.22, 32.55], [0.05, 6.74, 31.14], [3.73, 8.27, 29.81], [1.87, 8.79, 29.4], [1.98, 11.23, 50.96], [0.11, 11.24, 50.84], [0.1, 9.74, 49.48], [0.1, 11.24, 48.08], [1.97, 11.24, 47.62], [0.1, 9.74, 46.73], [1.97, 9.74, 46.28], [1.97, 11.24, 44.9], [1.97, 9.74, 43.52], [0.1, 9.74, 43.07], [1.97, 11.24, 42.15], [0.1, 11.24, 41.71], [0.1, 9.74, 40.32], [0.1, 11.24, 38.94], [1.97, 11.24, 38.49], [0.1, 12.74, 37.58], [1.97, 12.74, 37.13], [1.97, 11.24, 35.74], [1.97, 9.74, 34.35], [0.1, 9.71, 33.97], [1.97, 11.24, 33.13], [0.11, 11.24, 32.59], [0.03, 9.72, 31.22], [3.73, 11.24, 29.9], [1.87, 11.24, 30.2], [1.98, 14.22, 50.96], [0.11, 14.23, 50.84], [0.1, 12.74, 49.48], [0.1, 14.23, 48.08], [1.97, 14.23, 47.62], [0.1, 12.74, 46.73], [1.97, 12.74, 46.28], [1.97, 14.23, 44.9], [1.97, 12.73, 43.52], [0.1, 12.74, 43.07], [1.97, 14.23, 42.15], [0.1, 14.23, 41.71], [0.1, 12.74, 40.32], [0.1, 14.23, 38.94], [1.97, 14.23, 38.49], [0.1, 0.77, 37.58], [1.97, 0.77, 37.13], [1.97, 14.23, 35.74], [1.97, 12.74, 34.35], [0.1, 12.77, 33.97], [1.97, 14.28, 33.05], [0.1, 14.26, 32.56], [0.04, 12.76, 31.23], [3.73, 14.21, 29.82], [1.87, 13.68, 29.41]], "relaxed_positions_A": [[0.0, 0.0, 6.64], [1.86, 1.86, 6.73], [1.87, 1.87, 9.16], [3.74, 0.0, 9.08], [0.0, 0.0, 11.76], [1.87, 1.87, 11.76], [1.87, 1.87, 14.4], [0.0, 0.0, 14.4], [0.0, 0.0, 17.05], [1.87, 1.87, 17.05], [1.87, 1.87, 19.69], [0.0, 0.0, 19.69], [0.0, 0.0, 22.34], [1.87, 1.87, 22.34], [1.88, 1.9, 24.99], [0.01, -0.0, 25.04], [0.01, 0.06, 27.55], [1.89, 1.91, 27.45], [0.0, 3.74, 6.64], [1.86, 5.6, 6.73], [1.87, 5.61, 9.16], [3.74, 3.74, 9.08], [0.0, 3.74, 11.76], [1.87, 5.61, 11.76], [1.87, 5.61, 14.4], [0.0, 3.74, 14.4], [0.0, 3.74, 17.05], [1.87, 5.61, 17.05], [1.87, 5.61, 19.69], [0.0, 3.74, 19.69], [0.0, 3.74, 22.34], [1.87, 5.61, 22.34], [1.88, 5.57, 24.99], [0.01, 3.74, 25.04], [0.01, 3.73, 27.68], [1.89, 5.64, 27.44], [0.0, 7.48, 6.64], [1.86, 9.34, 6.73], [1.87, 9.35, 9.16], [3.74, 7.48, 9.08], [0.0, 7.48, 11.76], [1.87, 9.35, 11.76], [1.87, 9.35, 14.4], [0.0, 7.48, 14.4], [0.0, 7.48, 17.05], [1.87, 9.35, 17.05], [1.87, 9.35, 19.69], [0.0, 7.48, 19.69], [0.0, 7.48, 22.34], [1.87, 9.35, 22.34], [1.88, 9.33, 24.99], [0.01, 7.49, 25.04], [0.01, 7.4, 27.56], [1.89, 9.39, 27.51], [0.0, 11.22, 6.64], [1.86, 13.08, 6.73], [1.87, 13.09, 9.16], [3.74, 11.22, 9.08], [0.0, 11.22, 11.76], [1.87, 13.09, 11.76], [1.87, 13.09, 14.4], [0.0, 11.22, 14.4], [0.0, 11.22, 17.05], [1.87, 13.09, 17.05], [1.87, 13.09, 19.69], [0.0, 11.22, 19.69], [0.0, 11.22, 22.34], [1.87, 13.09, 22.34], [1.88, 13.11, 24.99], [0.01, 11.23, 25.01], [0.01, 11.21, 27.53], [1.89, 13.14, 27.51], [1.93, 2.25, 51.12], [0.06, 2.26, 50.99], [0.06, 0.76, 49.64], [0.05, 2.26, 48.24], [1.92, 2.26, 47.77], [0.05, 0.76, 46.89], [1.92, 0.76, 46.44], [1.93, 2.26, 45.06], [1.92, 0.76, 43.67], [0.05, 0.76, 43.22], [1.92, 2.26, 42.31], [0.05, 2.26, 41.86], [0.05, 0.76, 40.48], [0.05, 2.26, 39.09], [1.92, 2.26, 38.65], [0.05, 3.75, 37.73], [1.92, 3.76, 37.29], [1.93, 2.26, 35.9], [1.92, 0.76, 34.52], [0.05, 0.8, 34.06], [1.92, 2.28, 33.12], [0.05, 2.26, 32.7], [0.04, 0.77, 31.3], [3.76, 2.26, 29.92], [1.89, 1.99, 29.53], [1.93, 5.24, 51.12], [0.06, 5.25, 50.99], [0.06, 3.76, 49.64], [0.05, 5.25, 48.24], [1.92, 5.25, 47.77], [0.05, 3.75, 46.89], [1.92, 3.76, 46.44], [1.93, 5.25, 45.06], [1.92, 3.75, 43.67], [0.05, 3.75, 43.22], [1.92, 5.25, 42.31], [0.05, 5.25, 41.86], [0.05, 3.75, 40.48], [0.05, 5.25, 39.09], [1.92, 5.25, 38.65], [0.05, 6.75, 37.73], [1.92, 6.75, 37.29], [1.93, 5.25, 35.9], [1.93, 3.75, 34.52], [0.06, 3.75, 34.04], [1.92, 5.23, 33.12], [0.05, 5.25, 32.69], [0.04, 3.75, 31.29], [0.02, 5.24, 29.91], [1.89, 5.51, 29.52], [1.93, 8.23, 51.12], [0.06, 8.24, 50.99], [0.06, 6.75, 49.64], [0.05, 8.24, 48.24], [1.92, 8.24, 47.77], [0.05, 6.75, 46.89], [1.92, 6.75, 46.44], [1.93, 8.24, 45.06], [1.92, 6.75, 43.67], [0.05, 6.75, 43.22], [1.92, 8.24, 42.31], [0.05, 8.24, 41.86], [0.05, 6.75, 40.48], [0.05, 8.24, 39.09], [1.92, 8.24, 38.65], [0.05, 9.74, 37.73], [1.92, 9.74, 37.29], [1.93, 8.24, 35.9], [1.93, 6.74, 34.52], [0.05, 6.71, 34.05], [1.92, 8.2, 33.17], [0.05, 8.22, 32.72], [0.04, 6.74, 31.29], [3.76, 8.27, 29.96], [1.89, 8.76, 29.49], [1.93, 11.23, 51.12], [0.06, 11.24, 50.99], [0.06, 9.74, 49.64], [0.05, 11.24, 48.24], [1.92, 11.23, 47.77], [0.05, 9.74, 46.89], [1.92, 9.74, 46.44], [1.93, 11.24, 45.06], [1.92, 9.74, 43.67], [0.05, 9.74, 43.22], [1.92, 11.24, 42.31], [0.05, 11.24, 41.86], [0.05, 9.74, 40.48], [0.05, 11.23, 39.09], [1.92, 11.24, 38.65], [0.05, 12.73, 37.73], [1.92, 12.73, 37.29], [1.93, 11.24, 35.9], [1.93, 9.73, 34.52], [0.05, 9.71, 34.09], [1.92, 11.23, 33.24], [0.05, 11.23, 32.75], [0.04, 9.72, 31.36], [3.76, 11.24, 30.03], [1.89, 11.23, 30.1], [1.93, 14.22, 51.12], [0.06, 14.23, 50.99], [0.06, 12.73, 49.64], [0.05, 14.23, 48.24], [1.92, 14.23, 47.77], [0.05, 12.73, 46.89], [1.92, 12.73, 46.44], [1.93, 14.23, 45.06], [1.92, 12.73, 43.67], [0.05, 12.73, 43.22], [1.92, 14.23, 42.31], [0.05, 14.23, 41.86], [0.05, 12.73, 40.48], [0.05, 14.23, 39.09], [1.92, 14.23, 38.65], [0.05, 0.76, 37.73], [1.92, 0.76, 37.29], [1.93, 14.23, 35.9], [1.93, 12.74, 34.52], [0.05, 12.76, 34.09], [1.92, 14.27, 33.17], [0.05, 14.25, 32.72], [0.04, 12.75, 31.37], [3.76, 14.21, 29.97], [1.89, 13.71, 29.51]], "largest_force_eV_per_A": 0.031}, "run_times": ["structure search with the learned potential PET-MAD and D3 (197 atoms): 278 s on 16 vCPUs (AMD EPYC).", "r²SCAN+rVV10 potentials and edges of a bulk crystal in our DFT code, 2 runs (2 to 5 atoms): 3 to 11 s each on 16 vCPUs (AMD EPYC, Intel Xeon).", "HSE06 band edges of a bulk crystal in our DFT code, 2 runs (2 to 5 atoms): 4 to 6 s each on 16 vCPUs (AMD EPYC).", "r²SCAN+rVV10 relaxation of a slab in our DFT code, 3 runs (72 to 197 atoms): 88 to 740 s each on 16 vCPUs (AMD EPYC).", "r²SCAN+rVV10 single point of a slab in our DFT code, 3 runs (72 to 197 atoms): 61 to 504 s each on 16 vCPUs (AMD EPYC)."]}